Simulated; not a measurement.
{"series": "On bare α-MoO₃(010), a reagent hands one Cl to one Mo atom, while the rest of it bonds to an O atom", "what_changes": "the reagent", "about": "These values are gathered from the members' own records, and the series may have further members that aren't given here. A pair of members is compared in the methods that have both. The methods disagree on it if two put it in opposite orders, each by more than any stated margin, and it's otherwise too close to tell if one is within that margin. Signs are counted likewise. A percentage is null where the mean size is within the margin. Agreement between methods doesn't show that they're right.", "quantities": [{"quantity": "the barrier from the lowest earlier minimum on the surface to the saddle, in eV", "methods_and_checks": ["A model of a step in thermal atomic layer etching. Materials and reagents are varied systematically, so this pair needn't be a known or workable etch. A star marks what is bound to the surface. Each gas is the one written molecule, though some would condense or form dimers, as those of Al and Ga do strongly. Plane-wave PAW DFT on slabs in the DFT code, with no zero-point terms. A learned potential proposed the structures, r²SCAN+rVV10 converged them, and any other method is a single point on those. This sort of step hasn't been checked against measurements on surfaces. RPBE has no dispersion term, so can put a state that dispersion binds, as it does a large adsorbed molecule, far too high. The methods' agreement is therefore also counted without it. A search with twice the effort and another seed led DFT to a highest saddle or a product over 0.1 eV lower in 8 of 28 repeated cases (by up to 1.19 eV), and to another sort of outcome in 3. On bare oxides alone, it found a lower one in 4 of 7. Products in which the halogen has also taken the site of one of the surface's O weren't sought, so the series leave out the few that turned up. "], "members": [{"member": "CCl₄", "note": "O* + CCl₄ → O–CCl₃* + Cl*. C goes to a terminal O that isn't bonded to that Mo atom. No path was found."}, {"member": "CH₃COCl", "note": "O* + CH₃COCl → O–CO(CH₃)* + Cl*. C goes to a terminal O of the same Mo atom. HSE06-D3(BJ) is less sure here. Its own record lists a doubt.", "r²SCAN+rVV10": 1.29, "HSE06-D3(BJ)": 1.49, "rev-vdW-DF2": 1.25, "RPBE": 1.72, "ωB97M-V": 1.61}, {"member": "COCl₂", "note": "O* + COCl₂ → O–COCl* + Cl*. C goes to a terminal O of the same Mo atom. HSE06-D3(BJ) is less sure here. Its own record lists a doubt.", "r²SCAN+rVV10": 1.71, "HSE06-D3(BJ)": 2.0, "rev-vdW-DF2": 1.66, "RPBE": 2.16, "ωB97M-V": 2.09}, {"member": "NbCl₅", "note": "O* + NbCl₅ → O–NbCl₄* + Cl*. Nb goes to a terminal O that isn't bonded to that Mo atom. The path rises with no saddle."}, {"member": "PCl₃", "note": "O* + PCl₃ → O–PCl₂* + Cl*. P goes to a bridging O that isn't bonded to that Mo atom. No path was found."}, {"member": "POCl₃", "note": "O* + POCl₃ → O–POCl₂* + Cl*. P goes to a terminal O of the same Mo atom. HSE06-D3(BJ) is less sure here. Its own record lists a doubt.", "r²SCAN+rVV10": 2.15, "HSE06-D3(BJ)": 2.37, "rev-vdW-DF2": 2.06, "RPBE": 2.67, "ωB97M-V": 2.47}, {"member": "SOCl₂", "note": "O* + SOCl₂ → O–SOCl* + Cl*. S goes to a terminal O that isn't bonded to that Mo atom. HSE06-D3(BJ) is less sure here. Its own record lists a doubt.", "r²SCAN+rVV10": 1.82, "HSE06-D3(BJ)": 2.17, "rev-vdW-DF2": 1.76, "RPBE": 2.52, "ωB97M-V": 2.2}, {"member": "SO₂Cl₂", "note": "O* + SO₂Cl₂ → O–SO₂Cl* + Cl*. S goes to a terminal O of the same Mo atom. HSE06-D3(BJ) is less sure here. Its own record lists a doubt.", "r²SCAN+rVV10": 2.43, "HSE06-D3(BJ)": 2.83, "rev-vdW-DF2": 2.3, "RPBE": 2.89, "ωB97M-V": 2.94}], "agreement": {"margin": 0.03, "all methods but RPBE": {"on_each_member's_sign": {"agree": 5, "disagree": 0}, "on_each_pair's_order": {"agree": 10, "disagree": 0}}, "all methods": {"on_each_member's_sign": {"agree": 5, "disagree": 0}, "on_each_pair's_order": {"agree": 10, "disagree": 0}}, "HSE06-D3(BJ) against r²SCAN+rVV10": {"on_each_member's_sign": {"agree": 5, "disagree": 0}, "on_each_pair's_order": {"agree": 10, "disagree": 0}, "mean_difference": 0.292, "mean_absolute_difference_as_percent_of_the_mean_size": 15.5, "mean_absolute_difference_in_changes_between_members_as_percent_of_their_mean_size": 19.5}, "rev-vdW-DF2 against r²SCAN+rVV10": {"on_each_member's_sign": {"agree": 5, "disagree": 0}, "on_each_pair's_order": {"agree": 10, "disagree": 0}, "mean_difference": -0.074, "mean_absolute_difference_as_percent_of_the_mean_size": 3.9, "mean_absolute_difference_in_changes_between_members_as_percent_of_their_mean_size": 8.1}, "ωB97M-V against r²SCAN+rVV10": {"on_each_member's_sign": {"agree": 5, "disagree": 0}, "on_each_pair's_order": {"agree": 10, "disagree": 0}, "mean_difference": 0.382, "mean_absolute_difference_as_percent_of_the_mean_size": 20.3, "mean_absolute_difference_in_changes_between_members_as_percent_of_their_mean_size": 16.2}, "RPBE against r²SCAN+rVV10": {"on_each_member's_sign": {"agree": 5, "disagree": 0}, "on_each_pair's_order": {"agree": 10, "disagree": 0}, "mean_difference": 0.512, "mean_absolute_difference_as_percent_of_the_mean_size": 27.2, "mean_absolute_difference_in_changes_between_members_as_percent_of_their_mean_size": 22.4}}}, {"quantity": "the largest rise on the whole way from the reactants to the products, any desorption included, in eV", "methods_and_checks": ["A model of a step in thermal atomic layer etching. Materials and reagents are varied systematically, so this pair needn't be a known or workable etch. A star marks what is bound to the surface. Each gas is the one written molecule, though some would condense or form dimers, as those of Al and Ga do strongly. Plane-wave PAW DFT on slabs in the DFT code, with no zero-point terms. A learned potential proposed the structures, r²SCAN+rVV10 converged them, and any other method is a single point on those. This sort of step hasn't been checked against measurements on surfaces. RPBE has no dispersion term, so can put a state that dispersion binds, as it does a large adsorbed molecule, far too high. The methods' agreement is therefore also counted without it. A search with twice the effort and another seed led DFT to a highest saddle or a product over 0.1 eV lower in 8 of 28 repeated cases (by up to 1.19 eV), and to another sort of outcome in 3. On bare oxides alone, it found a lower one in 4 of 7. Products in which the halogen has also taken the site of one of the surface's O weren't sought, so the series leave out the few that turned up. "], "members": [{"member": "CCl₄", "note": "O* + CCl₄ → O–CCl₃* + Cl*. C goes to a terminal O that isn't bonded to that Mo atom. No path was found."}, {"member": "CH₃COCl", "note": "O* + CH₃COCl → O–CO(CH₃)* + Cl*. C goes to a terminal O of the same Mo atom. HSE06-D3(BJ) is less sure here. Its own record lists a doubt.", "r²SCAN+rVV10": 1.29, "HSE06-D3(BJ)": 1.49, "rev-vdW-DF2": 1.25, "RPBE": 2.01, "ωB97M-V": 1.61}, {"member": "COCl₂", "note": "O* + COCl₂ → O–COCl* + Cl*. C goes to a terminal O of the same Mo atom. HSE06-D3(BJ) is less sure here. Its own record lists a doubt.", "r²SCAN+rVV10": 1.71, "HSE06-D3(BJ)": 2.0, "rev-vdW-DF2": 1.66, "RPBE": 2.47, "ωB97M-V": 2.09}, {"member": "NbCl₅", "note": "O* + NbCl₅ → O–NbCl₄* + Cl*. Nb goes to a terminal O that isn't bonded to that Mo atom. HSE06-D3(BJ) is less sure here. No saddle was found on its path. Its own record lists a doubt.", "r²SCAN+rVV10": 1.27, "HSE06-D3(BJ)": 1.12, "rev-vdW-DF2": 1.21, "RPBE": 1.82}, {"member": "PCl₃", "note": "O* + PCl₃ → O–PCl₂* + Cl*. P goes to a bridging O that isn't bonded to that Mo atom. No path was found."}, {"member": "POCl₃", "note": "O* + POCl₃ → O–POCl₂* + Cl*. P goes to a terminal O of the same Mo atom. HSE06-D3(BJ) is less sure here. Its own record lists a doubt.", "r²SCAN+rVV10": 2.15, "HSE06-D3(BJ)": 2.37, "rev-vdW-DF2": 2.06, "RPBE": 3.01, "ωB97M-V": 2.47}, {"member": "SOCl₂", "note": "O* + SOCl₂ → O–SOCl* + Cl*. S goes to a terminal O that isn't bonded to that Mo atom. HSE06-D3(BJ) is less sure here. Its own record lists a doubt.", "r²SCAN+rVV10": 1.82, "HSE06-D3(BJ)": 2.17, "rev-vdW-DF2": 1.76, "RPBE": 2.76, "ωB97M-V": 2.2}, {"member": "SO₂Cl₂", "note": "O* + SO₂Cl₂ → O–SO₂Cl* + Cl*. S goes to a terminal O of the same Mo atom. HSE06-D3(BJ) is less sure here. Its own record lists a doubt.", "r²SCAN+rVV10": 2.43, "HSE06-D3(BJ)": 2.83, "rev-vdW-DF2": 2.3, "RPBE": 3.23, "ωB97M-V": 2.94}], "agreement": {"margin": 0.03, "all methods but RPBE": {"on_each_member's_sign": {"agree": 6, "disagree": 0}, "on_each_pair's_order": {"agree": 14, "disagree": 0, "too_close_to_tell": 1}}, "all methods": {"on_each_member's_sign": {"agree": 6, "disagree": 0}, "on_each_pair's_order": {"agree": 14, "disagree": 0, "too_close_to_tell": 1}}, "HSE06-D3(BJ) against r²SCAN+rVV10": {"on_each_member's_sign": {"agree": 6, "disagree": 0}, "on_each_pair's_order": {"agree": 14, "disagree": 0, "too_close_to_tell": 1}, "mean_difference": 0.218, "mean_absolute_difference_as_percent_of_the_mean_size": 15.1, "mean_absolute_difference_in_changes_between_members_as_percent_of_their_mean_size": 38.5}, "rev-vdW-DF2 against r²SCAN+rVV10": {"on_each_member's_sign": {"agree": 6, "disagree": 0}, "on_each_pair's_order": {"agree": 14, "disagree": 0, "too_close_to_tell": 1}, "mean_difference": -0.0717, "mean_absolute_difference_as_percent_of_the_mean_size": 4.0, "mean_absolute_difference_in_changes_between_members_as_percent_of_their_mean_size": 6.7}, "ωB97M-V against r²SCAN+rVV10": {"on_each_member's_sign": {"agree": 5, "disagree": 0}, "on_each_pair's_order": {"agree": 10, "disagree": 0}, "mean_difference": 0.382, "mean_absolute_difference_as_percent_of_the_mean_size": 20.3, "mean_absolute_difference_in_changes_between_members_as_percent_of_their_mean_size": 16.2}, "RPBE against r²SCAN+rVV10": {"on_each_member's_sign": {"agree": 6, "disagree": 0}, "on_each_pair's_order": {"agree": 14, "disagree": 0, "too_close_to_tell": 1}, "mean_difference": 0.772, "mean_absolute_difference_as_percent_of_the_mean_size": 43.4, "mean_absolute_difference_in_changes_between_members_as_percent_of_their_mean_size": 28.4}}}, {"quantity": "the saddle's energy from the gas, in eV", "methods_and_checks": ["A model of a step in thermal atomic layer etching. Materials and reagents are varied systematically, so this pair needn't be a known or workable etch. A star marks what is bound to the surface. Each gas is the one written molecule, though some would condense or form dimers, as those of Al and Ga do strongly. Plane-wave PAW DFT on slabs in the DFT code, with no zero-point terms. A learned potential proposed the structures, r²SCAN+rVV10 converged them, and any other method is a single point on those. This sort of step hasn't been checked against measurements on surfaces. RPBE has no dispersion term, so can put a state that dispersion binds, as it does a large adsorbed molecule, far too high. The methods' agreement is therefore also counted without it. A search with twice the effort and another seed led DFT to a highest saddle or a product over 0.1 eV lower in 8 of 28 repeated cases (by up to 1.19 eV), and to another sort of outcome in 3. On bare oxides alone, it found a lower one in 4 of 7. Products in which the halogen has also taken the site of one of the surface's O weren't sought, so the series leave out the few that turned up. "], "members": [{"member": "CCl₄", "note": "O* + CCl₄ → O–CCl₃* + Cl*. C goes to a terminal O that isn't bonded to that Mo atom. No path was found."}, {"member": "CH₃COCl", "note": "O* + CH₃COCl → O–CO(CH₃)* + Cl*. C goes to a terminal O of the same Mo atom. HSE06-D3(BJ) is less sure here. Its own record lists a doubt.", "r²SCAN+rVV10": 0.88, "HSE06-D3(BJ)": 1.14, "rev-vdW-DF2": 0.96, "RPBE": 2.01, "ωB97M-V": 1.2}, {"member": "COCl₂", "note": "O* + COCl₂ → O–COCl* + Cl*. C goes to a terminal O of the same Mo atom. HSE06-D3(BJ) is less sure here. Its own record lists a doubt.", "r²SCAN+rVV10": 1.35, "HSE06-D3(BJ)": 1.69, "rev-vdW-DF2": 1.41, "RPBE": 2.47, "ωB97M-V": 1.72}, {"member": "NbCl₅", "note": "O* + NbCl₅ → O–NbCl₄* + Cl*. Nb goes to a terminal O that isn't bonded to that Mo atom. The path rises with no saddle."}, {"member": "PCl₃", "note": "O* + PCl₃ → O–PCl₂* + Cl*. P goes to a bridging O that isn't bonded to that Mo atom. No path was found."}, {"member": "POCl₃", "note": "O* + POCl₃ → O–POCl₂* + Cl*. P goes to a terminal O of the same Mo atom. HSE06-D3(BJ) is less sure here. Its own record lists a doubt.", "r²SCAN+rVV10": 1.62, "HSE06-D3(BJ)": 1.82, "rev-vdW-DF2": 1.69, "RPBE": 3.01, "ωB97M-V": 1.92}, {"member": "SOCl₂", "note": "O* + SOCl₂ → O–SOCl* + Cl*. S goes to a terminal O that isn't bonded to that Mo atom. HSE06-D3(BJ) is less sure here. Its own record lists a doubt.", "r²SCAN+rVV10": 1.53, "HSE06-D3(BJ)": 1.86, "rev-vdW-DF2": 1.55, "RPBE": 2.76, "ωB97M-V": 1.91}, {"member": "SO₂Cl₂", "note": "O* + SO₂Cl₂ → O–SO₂Cl* + Cl*. S goes to a terminal O of the same Mo atom. HSE06-D3(BJ) is less sure here. Its own record lists a doubt.", "r²SCAN+rVV10": 2.05, "HSE06-D3(BJ)": 2.42, "rev-vdW-DF2": 2.03, "RPBE": 3.23, "ωB97M-V": 2.53}], "agreement": {"margin": 0.03, "all methods but RPBE": {"on_each_member's_sign": {"agree": 5, "disagree": 0}, "on_each_pair's_order": {"agree": 9, "disagree": 1}}, "all methods": {"on_each_member's_sign": {"agree": 5, "disagree": 0}, "on_each_pair's_order": {"agree": 9, "disagree": 1}}, "HSE06-D3(BJ) against r²SCAN+rVV10": {"on_each_member's_sign": {"agree": 5, "disagree": 0}, "on_each_pair's_order": {"agree": 9, "disagree": 1}, "mean_difference": 0.3, "mean_absolute_difference_as_percent_of_the_mean_size": 20.2, "mean_absolute_difference_in_changes_between_members_as_percent_of_their_mean_size": 16.1}, "rev-vdW-DF2 against r²SCAN+rVV10": {"on_each_member's_sign": {"agree": 5, "disagree": 0}, "on_each_pair's_order": {"agree": 10, "disagree": 0}, "mean_difference": 0.042, "mean_absolute_difference_as_percent_of_the_mean_size": 3.4, "mean_absolute_difference_in_changes_between_members_as_percent_of_their_mean_size": 9.6}, "ωB97M-V against r²SCAN+rVV10": {"on_each_member's_sign": {"agree": 5, "disagree": 0}, "on_each_pair's_order": {"agree": 9, "disagree": 0, "too_close_to_tell": 1}, "mean_difference": 0.37, "mean_absolute_difference_as_percent_of_the_mean_size": 24.9, "mean_absolute_difference_in_changes_between_members_as_percent_of_their_mean_size": 16.1}, "RPBE against r²SCAN+rVV10": {"on_each_member's_sign": {"agree": 5, "disagree": 0}, "on_each_pair's_order": {"agree": 10, "disagree": 0}, "mean_difference": 1.21, "mean_absolute_difference_as_percent_of_the_mean_size": 81.4, "mean_absolute_difference_in_changes_between_members_as_percent_of_their_mean_size": 24.5}}}, {"quantity": "the adsorption energy, in eV", "methods_and_checks": ["A model of a step in thermal atomic layer etching. Materials and reagents are varied systematically, so this pair needn't be a known or workable etch. A star marks what is bound to the surface. Each gas is the one written molecule, though some would condense or form dimers, as those of Al and Ga do strongly. Plane-wave PAW DFT on slabs in the DFT code, with no zero-point terms. A learned potential proposed the structures, r²SCAN+rVV10 converged them, and any other method is a single point on those. This sort of step hasn't been checked against measurements on surfaces. RPBE has no dispersion term, so can put a state that dispersion binds, as it does a large adsorbed molecule, far too high. The methods' agreement is therefore also counted without it. A search with twice the effort and another seed led DFT to a highest saddle or a product over 0.1 eV lower in 8 of 28 repeated cases (by up to 1.19 eV), and to another sort of outcome in 3. On bare oxides alone, it found a lower one in 4 of 7. Products in which the halogen has also taken the site of one of the surface's O weren't sought, so the series leave out the few that turned up. "], "members": [{"member": "CCl₄", "note": "O* + CCl₄ → O–CCl₃* + Cl*. HSE06-D3(BJ) is less sure here. Its own record lists a doubt.", "r²SCAN+rVV10": -0.29, "HSE06-D3(BJ)": -0.33, "rev-vdW-DF2": -0.22, "RPBE": 0.21, "ωB97M-V": -0.3}, {"member": "CH₃COCl", "note": "O* + CH₃COCl → O–CO(CH₃)* + Cl*. HSE06-D3(BJ) is less sure here. Its own record lists a doubt.", "r²SCAN+rVV10": -0.41, "HSE06-D3(BJ)": -0.35, "rev-vdW-DF2": -0.29, "RPBE": 0.29, "ωB97M-V": -0.41}, {"member": "COCl₂", "note": "O* + COCl₂ → O–COCl* + Cl*. HSE06-D3(BJ) is less sure here. Its own record lists a doubt.", "r²SCAN+rVV10": -0.36, "HSE06-D3(BJ)": -0.32, "rev-vdW-DF2": -0.25, "RPBE": 0.31, "ωB97M-V": -0.36}, {"member": "NbCl₅", "note": "O* + NbCl₅ → O–NbCl₄* + Cl*. The gas is bound as an adduct, by its Nb to the surface's O. HSE06-D3(BJ) is less sure here. Its own record lists a doubt.", "r²SCAN+rVV10": -0.82, "HSE06-D3(BJ)": -0.89, "rev-vdW-DF2": -0.65, "RPBE": 0.48}, {"member": "PCl₃", "note": "O* + PCl₃ → O–PCl₂* + Cl*. The gas is bound as an adduct, by its P to the surface's O. An electron has already passed. It has all but taken an O from the surface. HSE06-D3(BJ) is less sure here. Its own record lists a doubt.", "r²SCAN+rVV10": -1.3, "HSE06-D3(BJ)": -1.29, "rev-vdW-DF2": -1.03, "RPBE": -0.07}, {"member": "POCl₃", "note": "O* + POCl₃ → O–POCl₂* + Cl*. HSE06-D3(BJ) is less sure here. Its own record lists a doubt.", "r²SCAN+rVV10": -0.52, "HSE06-D3(BJ)": -0.54, "rev-vdW-DF2": -0.38, "RPBE": 0.35, "ωB97M-V": -0.55}, {"member": "SOCl₂", "note": "O* + SOCl₂ → O–SOCl* + Cl*. HSE06-D3(BJ) is less sure here. Its own record lists a doubt.", "r²SCAN+rVV10": -0.29, "HSE06-D3(BJ)": -0.32, "rev-vdW-DF2": -0.21, "RPBE": 0.24, "ωB97M-V": -0.29}, {"member": "SO₂Cl₂", "note": "O* + SO₂Cl₂ → O–SO₂Cl* + Cl*. HSE06-D3(BJ) is less sure here. Its own record lists a doubt.", "r²SCAN+rVV10": -0.38, "HSE06-D3(BJ)": -0.41, "rev-vdW-DF2": -0.27, "RPBE": 0.34, "ωB97M-V": -0.41}], "agreement": {"margin": 0.03, "all methods but RPBE": {"on_each_member's_sign": {"agree": 8, "disagree": 0}, "on_each_pair's_order": {"agree": 20, "disagree": 0, "too_close_to_tell": 8}}, "all methods": {"on_each_member's_sign": {"agree": 1, "disagree": 7}, "on_each_pair's_order": {"agree": 7, "disagree": 17, "too_close_to_tell": 4}}, "HSE06-D3(BJ) against r²SCAN+rVV10": {"on_each_member's_sign": {"agree": 8, "disagree": 0}, "on_each_pair's_order": {"agree": 20, "disagree": 0, "too_close_to_tell": 8}, "mean_difference": -0.01, "mean_absolute_difference_as_percent_of_the_mean_size": 6.9, "mean_absolute_difference_in_changes_between_members_as_percent_of_their_mean_size": 14.1}, "rev-vdW-DF2 against r²SCAN+rVV10": {"on_each_member's_sign": {"agree": 8, "disagree": 0}, "on_each_pair's_order": {"agree": 24, "disagree": 0, "too_close_to_tell": 4}, "mean_difference": 0.134, "mean_absolute_difference_as_percent_of_the_mean_size": 24.5, "mean_absolute_difference_in_changes_between_members_as_percent_of_their_mean_size": 19.1}, "ωB97M-V against r²SCAN+rVV10": {"on_each_member's_sign": {"agree": 6, "disagree": 0}, "on_each_pair's_order": {"agree": 12, "disagree": 0, "too_close_to_tell": 3}, "mean_difference": -0.0117, "mean_absolute_difference_as_percent_of_the_mean_size": 3.1, "mean_absolute_difference_in_changes_between_members_as_percent_of_their_mean_size": 16.3}, "RPBE against r²SCAN+rVV10": {"on_each_member's_sign": {"agree": 1, "disagree": 7}, "on_each_pair's_order": {"agree": 7, "disagree": 16, "too_close_to_tell": 5}, "mean_difference": 0.815, "mean_absolute_difference_as_percent_of_the_mean_size": 149.2, "mean_absolute_difference_in_changes_between_members_as_percent_of_their_mean_size": 95.0}}}, {"quantity": "the reaction energy, in eV", "methods_and_checks": ["A model of a step in thermal atomic layer etching. Materials and reagents are varied systematically, so this pair needn't be a known or workable etch. A star marks what is bound to the surface. Each gas is the one written molecule, though some would condense or form dimers, as those of Al and Ga do strongly. Plane-wave PAW DFT on slabs in the DFT code, with no zero-point terms. A learned potential proposed the structures, r²SCAN+rVV10 converged them, and any other method is a single point on those. This sort of step hasn't been checked against measurements on surfaces. RPBE has no dispersion term, so can put a state that dispersion binds, as it does a large adsorbed molecule, far too high. The methods' agreement is therefore also counted without it. A search with twice the effort and another seed led DFT to a highest saddle or a product over 0.1 eV lower in 8 of 28 repeated cases (by up to 1.19 eV), and to another sort of outcome in 3. On bare oxides alone, it found a lower one in 4 of 7. Products in which the halogen has also taken the site of one of the surface's O weren't sought, so the series leave out the few that turned up. "], "members": [{"member": "CCl₄", "note": "O* + CCl₄ → O–CCl₃* + Cl*. HSE06-D3(BJ) is less sure here. Its own record lists a doubt.", "r²SCAN+rVV10": 0.31, "HSE06-D3(BJ)": 0.27, "rev-vdW-DF2": 0.49, "RPBE": 1.61, "ωB97M-V": 0.48}, {"member": "CH₃COCl", "note": "O* + CH₃COCl → O–CO(CH₃)* + Cl*. HSE06-D3(BJ) is less sure here. Its own record lists a doubt.", "r²SCAN+rVV10": 0.22, "HSE06-D3(BJ)": 0.49, "rev-vdW-DF2": 0.38, "RPBE": 1.58, "ωB97M-V": 0.52}, {"member": "COCl₂", "note": "O* + COCl₂ → O–COCl* + Cl*. HSE06-D3(BJ) is less sure here. Its own record lists a doubt.", "r²SCAN+rVV10": 0.29, "HSE06-D3(BJ)": 0.52, "rev-vdW-DF2": 0.49, "RPBE": 1.62, "ωB97M-V": 0.5}, {"member": "NbCl₅", "note": "O* + NbCl₅ → O–NbCl₄* + Cl*. In its product 3 of the slab's own bonds to O have also parted. HSE06-D3(BJ) is less sure here. It's to the lowest product that was found, and not the path's own. Its own record lists a doubt.", "r²SCAN+rVV10": 0.3, "HSE06-D3(BJ)": -0.21, "rev-vdW-DF2": 0.42, "RPBE": 1.62}, {"member": "PCl₃", "note": "O* + PCl₃ → O–PCl₂* + Cl*. HSE06-D3(BJ), RPBE and rev-vdW-DF2 are less sure here. Its own record lists a doubt.", "r²SCAN+rVV10": -0.21, "HSE06-D3(BJ)": -0.76, "rev-vdW-DF2": 0.42, "RPBE": 1.63}, {"member": "POCl₃", "note": "O* + POCl₃ → O–POCl₂* + Cl*. HSE06-D3(BJ) is less sure here. Its own record lists a doubt.", "r²SCAN+rVV10": 0.18, "HSE06-D3(BJ)": 0.19, "rev-vdW-DF2": 0.37, "RPBE": 1.56, "ωB97M-V": 0.39}, {"member": "SOCl₂", "note": "O* + SOCl₂ → O–SOCl* + Cl*. HSE06-D3(BJ) is less sure here. It's to the lowest product that was found, and not the path's own. In that product the ligand is mainly on another metal atom than the reacting one. Its own record lists a doubt.", "r²SCAN+rVV10": 0.46, "HSE06-D3(BJ)": 0.5, "rev-vdW-DF2": 0.63, "RPBE": 1.73, "ωB97M-V": 0.69}, {"member": "SO₂Cl₂", "note": "O* + SO₂Cl₂ → O–SO₂Cl* + Cl*. HSE06-D3(BJ) is less sure here. Its own record lists a doubt.", "r²SCAN+rVV10": 0.37, "HSE06-D3(BJ)": 0.39, "rev-vdW-DF2": 0.58, "RPBE": 1.65, "ωB97M-V": 0.58}], "agreement": {"margin": 0.03, "all methods but RPBE": {"on_each_member's_sign": {"agree": 6, "disagree": 2}, "on_each_pair's_order": {"agree": 13, "disagree": 7, "too_close_to_tell": 8}}, "all methods": {"on_each_member's_sign": {"agree": 6, "disagree": 2}, "on_each_pair's_order": {"agree": 9, "disagree": 7, "too_close_to_tell": 12}}, "HSE06-D3(BJ) against r²SCAN+rVV10": {"on_each_member's_sign": {"agree": 7, "disagree": 1}, "on_each_pair's_order": {"agree": 17, "disagree": 5, "too_close_to_tell": 6}, "mean_difference": -0.0663, "mean_absolute_difference_as_percent_of_the_mean_size": 71.4, "mean_absolute_difference_in_changes_between_members_as_percent_of_their_mean_size": 163.7}, "rev-vdW-DF2 against r²SCAN+rVV10": {"on_each_member's_sign": {"agree": 7, "disagree": 1}, "on_each_pair's_order": {"agree": 21, "disagree": 2, "too_close_to_tell": 5}, "mean_difference": 0.232, "mean_absolute_difference_as_percent_of_the_mean_size": 79.5, "mean_absolute_difference_in_changes_between_members_as_percent_of_their_mean_size": 66.2}, "ωB97M-V against r²SCAN+rVV10": {"on_each_member's_sign": {"agree": 6, "disagree": 0}, "on_each_pair's_order": {"agree": 12, "disagree": 1, "too_close_to_tell": 2}, "mean_difference": 0.222, "mean_absolute_difference_as_percent_of_the_mean_size": 72.7, "mean_absolute_difference_in_changes_between_members_as_percent_of_their_mean_size": 38.0}, "RPBE against r²SCAN+rVV10": {"on_each_member's_sign": {"agree": 7, "disagree": 1}, "on_each_pair's_order": {"agree": 15, "disagree": 2, "too_close_to_tell": 11}, "mean_difference": 1.39, "mean_absolute_difference_as_percent_of_the_mean_size": 473.5, "mean_absolute_difference_in_changes_between_members_as_percent_of_their_mean_size": 79.1}}}]}